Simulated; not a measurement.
{"material": "R-3m AgInO₂(01-12) on F-43m GaP(110)", "family": "junctions of semiconductors and insulators", "design": {"substrate": "GaP", "film": "AgInO2", "fit": 1}, "method": "One abrupt interface between two stoichiometric slabs in vacuum, at 0 K, with the film strained to the substrate. Indices are on the axes of each space group's standard setting. Each crystal was relaxed beforehand in r²SCAN+rVV10 in VASP. The learned potential PET-MAD ranked its faces and endings, and with D3 chose the arrangement, and but for magnetic metals and some other magnets set the film's thinning and inner displacements and each slab's far face, which DFT holds as they are. r²SCAN+rVV10 in our DFT code (PAW, 480 eV, dipole correction) relaxed up to 6 Å on each side of the interface, and the same atoms of each slab alone, for up to three pairs of endings. The values are those of the pair with the highest work of separation less the cost of its two cuts, which is the potential's less what the bare slabs gain in DFT. Band edges are those of the unstrained bulk crystals in HSE06, plus any spin–orbit shift from r²SCAN in VASP, lined up by the atoms' potentials in each slab's middle, and followed to the interface along any field there.", "check_against_measurements": {"summary": "The valence offsets were compared with published measurements on 103 pairs, whatever face was measured, and the conduction offsets on 40, many of them derived from measured gaps. They were 0.91 and 0.93 eV off (root mean square). Half of the valence offsets were within 0.38 eV, but 19 missed by over 1 eV, and the worst by 3.9 eV. Sorted afterwards, those with a face that is said to be made neutral by a partly filled plane, or with a warning of a field, did no better than predicting no change, and those with a gap of over 6 eV were about 1.2 eV off. The work and the dipole are unchecked. About a fifth of the library was added after this comparison: most of its magnets, ordered alloys and semimetals, every crystal of over 24 atoms, and those with Pr, Nd or a noble gas.", "properties": {"valence offset": {"bar": "missed, with a mean error in a change of 0.92 eV, against a bar of 0.35 and 1.76 for predicting no change", "least_change_taken_as_resolved": "0.95 eV"}, "conduction offset": {"bar": "missed, with a mean error in a change of 0.70 eV, against a bar of 0.35 and 1.42 for predicting no change", "least_change_taken_as_resolved": "0.95 eV"}}}, "known_limit": "Our DFT code often warns that a k-mesh, which is shifted off Γ, lacks the crystal's symmetry. For 107 bulk crystals with that warning, the HSE06 gaps were within 0.1 eV of VASP's. Its effect on the slabs is untested.", "warnings": ["Nothing tests how far the two crystals would react in time, or whether this interface could be grown. Other faces, endings or oxygen contents can give very different values."], "caution": "Some of these results are doubtful; see the notes after them.", "substrate": {"formula": "GaP", "space_group": "F-43m", "lattice_lengths_A": [5.434, 5.434, 5.434], "face": "(110)", "cells_in_the_ending": 1, "outer_planes_before_relaxing": "GaP, GaP at 1.9 Å", "on_the_relaxed_bare_face": "each element's outermost atom lies at a depth of 0.0 Å for P and 0.6 Å for Ga", "hse06_gap_eV": 2.21, "r2scan_rvv10_gap_without_spin_orbit_coupling_eV": 1.79, "spin_orbit_coupling_included": true, "bare_ionisation_energy_eV": 5.75, "bare_electron_affinity_eV": 3.53}, "film": {"formula": "AgInO2", "space_group": "R-3m", "lattice_lengths_A": [3.275, 3.275, 18.912], "face": "(01-12)", "cells_in_the_ending": 1, "outer_planes_before_relaxing": "O, AgIn at 0.6 Å, O at 1.2 Å, O at 2.7 Å", "on_the_relaxed_bare_face": "each element's outermost atom lies at a depth of 0.0 Å for O, 0.7 Å for In and 0.7 Å for Ag", "note": "The lattice lengths are the unstrained crystal's, and the bare levels the strained film's.", "hse06_gap_eV": 1.62, "r2scan_rvv10_gap_without_spin_orbit_coupling_eV": 0.7, "spin_orbit_coupling_included": true, "bare_ionisation_energy_eV": 6.37, "bare_electron_affinity_eV": 4.75}, "fit": "3 cells of AgInO₂(01-12) on 3 of GaP(110), with [01-1-1] along [1-1-2], in 62.6 Å² and 168 atoms; the film is strained by +1.1% and −4.2% in the plane and +1.2% along its normal", "values": {"valence_offset_eV": -1.26, "conduction_offset_eV": -1.86, "work_of_separation_J_per_m2": 0.97, "shortest_distance_across_A": 1.91, "interface_dipole_eV": -0.64, "alignment": "staggered (type II), with the lower conduction edge in AgInO₂ and the higher valence edge in GaP"}, "standard_errors": {"valence_offset_eV": 0.2, "conduction_offset_eV": 0.2, "interface_dipole_eV": 0.2}, "definitions": {"valence_offset_eV": "The film's valence edge less the substrate's.", "conduction_offset_eV": "The film's conduction edge less the substrate's.", "work_of_separation_J_per_m2": "The energy to part the interface into two relaxed slabs, with the film still strained.", "shortest_distance_across_A": "The shortest distance between an atom of the substrate and one of the film.", "interface_dipole_eV": "How far joining raises the film's levels against the substrate's, from where a common vacuum level puts them.", "standard_errors": "Rough allowances for tied endings, a field in a slab, charge in r²SCAN's bands or a semimetal's gap on the k-mesh. They aren't statistical, and leave out the method's own error."}, "search": ["the learned potential PET-MAD, with D3's dispersion, relaxed 32 placings, and has a work of separation of 0.91 J/m² for this one", "GaP ends, before relaxing and in one cell of its face, in GaP, GaP at 1.9 Å", "AgInO₂ ends, before relaxing and in one cell of its face, in O, AgIn at 0.6 Å, O at 1.2 Å, O at 2.7 Å"], "other_endings": [], "bonding": "shortest distance across 1.91 Å (O–Ga, the film's atom first); contacts within 1.17 times their covalent radii and 0.7 Å of both atoms' shortest: O–Ga 4.8 per nm² at 1.91–2.06 Å, Ag–P 3.2 per nm² at 2.46–2.48 Å, In–P 1.6 per nm² at 2.72 Å", "structure": {"cell_A": [[3.843, 5.434, 0.0], [-7.685, 5.434, 0.0], [0.0, 0.0, 56.0]], "symbols": "Ga P Ga P Ga P Ga P Ga P Ga P Ga P Ga P Ga P Ga P Ga P Ga P Ga P Ga P Ga P Ga P Ga P Ga P Ga P Ga P Ga P Ga P Ga P Ga P Ga P Ga P Ga P Ga P Ga P Ga P O Ag In O O Ag In O O Ag In O O Ag In O O Ag In O O Ag In O O Ag In O O Ag In O O Ag In O O Ag In O O Ag In O O Ag In O O Ag In O O Ag In O O Ag In O O Ag In O O Ag In O O Ag In O O Ag In O O Ag In O O Ag In O O Ag In O O Ag In O O Ag In O O Ag In O O Ag In O O Ag In O", "substrate_atoms": 60, "positions_from_the_learned_potential_A": [[-1.93, 7.77, 7.31], [-3.85, 6.64, 6.71], [-3.84, 5.44, 8.76], [-5.77, 4.08, 8.85], [-1.92, 8.14, 10.78], [-3.84, 6.77, 10.74], [-3.84, 5.43, 12.68], [-1.92, 9.51, 12.68], [-1.92, 8.15, 14.6], [-3.84, 6.79, 14.6], [-3.84, 5.43, 16.52], [-1.92, 9.51, 16.52], [-1.92, 8.15, 18.44], [-3.84, 6.79, 18.44], [-3.8, 5.44, 20.34], [-5.74, 4.11, 20.38], [-1.87, 8.26, 22.39], [-3.8, 6.91, 22.14], [-3.69, 5.59, 24.0], [-5.57, 4.17, 24.39], [-5.77, 7.77, 7.31], [-0.01, 1.2, 6.71], [-0.0, 0.0, 8.76], [1.92, 4.08, 8.85], [-5.76, 8.14, 10.78], [-0.0, 1.34, 10.74], [0.0, 0.0, 12.68], [1.92, 4.08, 12.68], [1.92, 2.72, 14.6], [0.0, 1.36, 14.6], [0.0, 0.0, 16.52], [1.92, 4.08, 16.52], [1.92, 2.72, 18.44], [0.0, 1.36, 18.44], [3.81, 5.4, 20.4], [1.88, 4.05, 20.34], [-5.87, 8.0, 22.18], [-0.07, 1.2, 22.4], [-3.93, 10.39, 24.29], [1.77, 3.79, 24.11], [-1.93, 2.34, 7.31], [-0.01, 6.64, 6.71], [-0.0, 5.44, 8.76], [-1.92, 4.08, 8.85], [-1.92, 2.7, 10.78], [-0.0, 6.77, 10.74], [0.0, 5.43, 12.68], [-1.92, 4.08, 12.68], [-1.92, 2.72, 14.6], [0.0, 6.79, 14.6], [0.0, 5.43, 16.52], [-1.92, 4.08, 16.52], [-1.92, 2.72, 18.44], [-0.0, 6.79, 18.44], [-0.02, 5.44, 20.35], [-1.9, 4.05, 20.36], [-1.88, 2.69, 22.29], [0.0, 6.85, 22.24], [0.06, 5.35, 23.98], [-1.92, 4.06, 24.17], [-5.92, 7.85, 49.29], [-7.06, 6.24, 48.58], [1.15, 4.27, 48.62], [-4.42, 9.98, 48.15], [0.98, 4.02, 46.48], [-0.17, 2.4, 45.88], [-4.65, 9.66, 45.96], [2.52, 6.2, 45.33], [-4.95, 9.22, 43.82], [-6.1, 7.6, 43.2], [2.22, 5.79, 43.2], [-7.26, 5.98, 42.58], [1.93, 5.36, 41.07], [0.78, 3.74, 40.45], [-7.55, 5.56, 40.45], [-0.38, 2.13, 39.83], [-4.0, 10.57, 38.32], [-5.15, 8.95, 37.7], [-0.67, 1.7, 37.7], [-6.31, 7.33, 37.08], [-0.96, 1.28, 35.57], [1.73, 5.09, 34.95], [-6.6, 6.9, 34.95], [0.57, 3.47, 34.33], [-6.89, 6.48, 32.82], [-4.2, 10.29, 32.2], [0.28, 3.05, 32.2], [-5.36, 8.68, 31.58], [0.01, 2.62, 30.08], [-1.19, 1.01, 29.5], [-5.61, 8.3, 29.48], [1.5, 4.84, 28.8], [-5.9, 7.87, 27.37], [-7.09, 6.2, 27.1], [1.17, 4.36, 26.69], [-4.34, 10.09, 26.26], [-0.8, 4.22, 49.29], [-1.94, 2.62, 48.58], [-1.41, 6.08, 48.62], [0.71, 6.36, 48.15], [-1.59, 5.83, 46.48], [-2.73, 4.21, 45.88], [0.48, 6.03, 45.96], [-0.04, 8.01, 45.33], [0.18, 5.6, 43.82], [-0.98, 3.98, 43.2], [-0.34, 7.6, 43.2], [-2.14, 2.36, 42.58], [-0.63, 7.18, 41.07], [-1.78, 5.56, 40.45], [-2.42, 1.93, 40.45], [-2.94, 3.94, 39.83], [1.13, 6.94, 38.32], [-0.03, 5.32, 37.7], [-3.23, 3.51, 37.7], [-1.19, 3.71, 37.08], [-3.52, 3.09, 35.57], [-0.83, 6.9, 34.95], [-1.47, 3.28, 34.95], [-1.99, 5.29, 34.33], [-1.76, 2.86, 32.82], [0.93, 6.67, 32.2], [-2.28, 4.86, 32.2], [-0.23, 5.05, 31.58], [-2.6, 4.38, 30.09], [-3.78, 2.77, 29.36], [-0.56, 4.59, 29.43], [-1.1, 6.57, 28.65], [-0.86, 3.98, 27.36], [-2.31, 2.55, 26.12], [-1.68, 5.8, 26.64], [0.27, 6.12, 25.76], [-3.36, 6.04, 49.29], [-4.5, 4.43, 48.58], [-3.97, 7.89, 48.62], [-1.85, 8.17, 48.15], [-4.15, 7.64, 46.48], [-5.29, 6.02, 45.88], [-2.08, 7.84, 45.96], [-2.61, 9.82, 45.33], [-2.38, 7.41, 43.82], [-3.54, 5.79, 43.2], [-2.9, 9.41, 43.2], [-4.7, 4.17, 42.58], [-3.19, 8.99, 41.07], [-4.34, 7.37, 40.45], [-4.99, 3.75, 40.45], [-5.5, 5.75, 39.83], [-1.43, 8.76, 38.32], [-2.59, 7.13, 37.7], [-5.79, 5.32, 37.7], [-3.75, 5.52, 37.08], [-6.08, 4.9, 35.57], [-3.39, 8.71, 34.95], [-4.03, 5.09, 34.95], [-4.55, 7.1, 34.33], [-4.32, 4.67, 32.82], [-1.64, 8.48, 32.2], [-4.84, 6.67, 32.2], [-2.8, 6.86, 31.58], [-5.17, 6.28, 30.1], [-6.26, 4.61, 29.48], [-3.1, 6.4, 29.5], [-3.54, 8.41, 28.78], [-3.61, 5.83, 27.53], [-4.87, 4.18, 26.75], [-3.92, 7.94, 26.7], [-2.94, 6.86, 25.21]], "relaxed_positions_A": [[-1.93, 7.77, 7.31], [-3.85, 6.64, 6.71], [-3.84, 5.44, 8.76], [-5.77, 4.08, 8.85], [-1.92, 8.14, 10.78], [-3.84, 6.77, 10.74], [-3.84, 5.43, 12.68], [-1.92, 9.51, 12.68], [-1.92, 8.15, 14.6], [-3.84, 6.79, 14.6], [-3.84, 5.43, 16.52], [-1.92, 9.51, 16.52], [-1.92, 8.15, 18.44], [-3.84, 6.79, 18.44], [-3.81, 5.43, 20.34], [-5.75, 4.1, 20.39], [-1.87, 8.26, 22.4], [-3.8, 6.91, 22.14], [-3.69, 5.6, 24.02], [-5.58, 4.19, 24.4], [-5.77, 7.77, 7.31], [-0.01, 1.2, 6.71], [-0.0, 0.0, 8.76], [1.92, 4.08, 8.85], [-5.76, 8.14, 10.78], [-0.0, 1.34, 10.74], [0.0, 0.0, 12.68], [1.92, 4.08, 12.68], [1.92, 2.72, 14.6], [0.0, 1.36, 14.6], [0.0, 0.0, 16.52], [1.92, 4.08, 16.52], [1.92, 2.72, 18.44], [0.0, 1.36, 18.44], [3.81, 5.4, 20.39], [1.88, 4.05, 20.35], [-5.87, 8.0, 22.17], [-0.07, 1.2, 22.41], [-3.94, 10.41, 24.28], [1.77, 3.78, 24.12], [-1.93, 2.34, 7.31], [-0.01, 6.64, 6.71], [-0.0, 5.44, 8.76], [-1.92, 4.08, 8.85], [-1.92, 2.7, 10.78], [-0.0, 6.77, 10.74], [0.0, 5.43, 12.68], [-1.92, 4.08, 12.68], [-1.92, 2.72, 14.6], [0.0, 6.79, 14.6], [0.0, 5.43, 16.52], [-1.92, 4.08, 16.52], [-1.92, 2.72, 18.44], [0.0, 6.79, 18.44], [-0.01, 5.44, 20.35], [-1.9, 4.06, 20.37], [-1.88, 2.69, 22.3], [-0.0, 6.85, 22.25], [0.05, 5.35, 23.99], [-1.92, 4.07, 24.18], [-5.92, 7.84, 49.29], [-7.06, 6.23, 48.58], [1.15, 4.26, 48.62], [-4.41, 9.97, 48.16], [0.98, 4.01, 46.49], [-0.17, 2.38, 45.88], [-4.64, 9.64, 45.97], [2.52, 6.19, 45.33], [-4.95, 9.21, 43.83], [-6.1, 7.59, 43.21], [2.22, 5.78, 43.21], [-7.26, 5.97, 42.59], [1.94, 5.35, 41.08], [0.78, 3.73, 40.46], [-7.55, 5.55, 40.46], [-0.38, 2.12, 39.84], [-3.99, 10.56, 38.33], [-5.15, 8.93, 37.71], [-0.67, 1.69, 37.71], [-6.31, 7.32, 37.09], [-0.96, 1.26, 35.58], [1.73, 5.08, 34.96], [-6.6, 6.89, 34.96], [0.57, 3.46, 34.34], [-6.88, 6.47, 32.83], [-4.2, 10.28, 32.21], [0.29, 3.04, 32.21], [-5.36, 8.66, 31.59], [0.01, 2.62, 30.09], [-1.18, 1.01, 29.5], [-5.61, 8.3, 29.48], [1.51, 4.85, 28.83], [-5.87, 7.89, 27.37], [-7.08, 6.25, 27.06], [1.19, 4.39, 26.71], [-4.34, 10.14, 26.28], [-0.8, 4.21, 49.29], [-1.94, 2.61, 48.58], [-1.41, 6.07, 48.62], [0.71, 6.35, 48.16], [-1.58, 5.82, 46.49], [-2.73, 4.2, 45.88], [0.48, 6.02, 45.97], [-0.04, 8.0, 45.33], [0.18, 5.59, 43.83], [-0.98, 3.97, 43.21], [-0.34, 7.59, 43.21], [-2.14, 2.35, 42.59], [-0.63, 7.16, 41.08], [-1.78, 5.54, 40.46], [-2.42, 1.92, 40.46], [-2.94, 3.93, 39.84], [1.13, 6.93, 38.33], [-0.02, 5.31, 37.71], [-3.23, 3.5, 37.71], [-1.18, 3.7, 37.09], [-3.52, 3.08, 35.58], [-0.83, 6.89, 34.96], [-1.47, 3.27, 34.96], [-1.99, 5.27, 34.34], [-1.76, 2.84, 32.83], [0.93, 6.66, 32.21], [-2.28, 4.85, 32.21], [-0.23, 5.04, 31.59], [-2.6, 4.37, 30.1], [-3.76, 2.78, 29.32], [-0.56, 4.59, 29.44], [-1.09, 6.58, 28.67], [-0.84, 4.0, 27.38], [-2.36, 2.58, 26.12], [-1.67, 5.8, 26.64], [0.27, 6.12, 25.77], [-3.36, 6.02, 49.29], [-4.5, 4.42, 48.58], [-3.97, 7.88, 48.62], [-1.85, 8.16, 48.16], [-4.15, 7.63, 46.49], [-5.29, 6.01, 45.88], [-2.08, 7.83, 45.97], [-2.6, 9.81, 45.33], [-2.38, 7.4, 43.83], [-3.54, 5.78, 43.21], [-2.9, 9.4, 43.21], [-4.7, 4.16, 42.59], [-3.19, 8.98, 41.08], [-4.34, 7.36, 40.46], [-4.99, 3.73, 40.46], [-5.5, 5.74, 39.84], [-1.43, 8.74, 38.33], [-2.59, 7.12, 37.71], [-5.79, 5.31, 37.71], [-3.75, 5.51, 37.09], [-6.08, 4.89, 35.58], [-3.39, 8.7, 34.96], [-4.03, 5.08, 34.96], [-4.55, 7.09, 34.34], [-4.32, 4.66, 32.83], [-1.63, 8.47, 32.21], [-4.84, 6.66, 32.21], [-2.79, 6.85, 31.59], [-5.16, 6.27, 30.11], [-6.25, 4.62, 29.47], [-3.1, 6.4, 29.49], [-3.53, 8.42, 28.8], [-3.61, 5.85, 27.53], [-4.87, 4.19, 26.76], [-3.88, 7.99, 26.7], [-2.94, 6.88, 25.22]], "largest_force_eV_per_A": 0.023}, "notes_on_the_results": {"warnings": ["In r²SCAN's narrower gaps the two crystals' bands overlap, so charge that passes between them may make the offsets too small.", "The joined cell has rearranged, moving an atom of O in AgInO₂ by 1.9 Å, and another search could end elsewhere.", "The crystals have begun to react or mix, and the values include that. These atoms have lost at least half of their shortest bonds to their own crystal, and are bonded to the other: 1 Ag of AgInO₂ (from O to P)."]}, "run_times": ["structure search with the learned potential PET-MAD and D3 (168 atoms): 451 s on 16 vCPUs (AMD EPYC).", "r²SCAN+rVV10 potentials and edges of a bulk crystal in our DFT code, 2 runs (2 to 4 atoms): 3 to 7 s each on 16 vCPUs (AMD EPYC, Intel Xeon).", "HSE06 band edges of a bulk crystal in our DFT code, 2 runs (2 to 4 atoms): 6 to 8 s each on 16 vCPUs (AMD EPYC, Intel Xeon).", "r²SCAN+rVV10 relaxation of a slab in our DFT code, 3 runs (60 to 168 atoms): 30 to 645 s each on 16 vCPUs (AMD EPYC, Intel Xeon).", "r²SCAN+rVV10 single point of a slab in our DFT code, 3 runs (60 to 168 atoms): 30 to 193 s each on 16 vCPUs (AMD EPYC, Intel Xeon)."]}